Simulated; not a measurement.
{"material": "C2/m TiO(20-1) on R-3m CuRhO₂(01-12)", "family": "metals on semiconductors and insulators", "design": {"substrate": "CuRhO2", "film": "TiO", "fit": 1}, "method": "One abrupt interface between two stoichiometric slabs in vacuum, at 0 K, with the film strained to the substrate. Indices are on the axes of each space group's standard setting. Each crystal was relaxed beforehand in r²SCAN+rVV10 in VASP. The learned potential PET-MAD ranked its faces and endings, and with D3 chose the arrangement, and but for magnetic metals and some other magnets set the film's thinning and inner displacements and each slab's far face, which DFT holds as they are. r²SCAN+rVV10 in our DFT code (PAW, 480 eV, dipole correction) relaxed up to 6 Å on each side of the interface, and the same atoms of each slab alone, for up to three pairs of endings. The values are those of the pair with the highest work of separation less the cost of its two cuts, which is the potential's less what the bare slabs gain in DFT. Band edges are those of the unstrained bulk crystals in HSE06, plus any spin–orbit shift from r²SCAN in VASP, lined up by the atoms' potentials in each slab's middle, and followed to the interface along any field there.", "check_against_measurements": {"summary": "The barriers were compared with published measurements on 249 pairs, whatever face was measured and with a pair's two barriers related by its measured gap, and were 0.45 eV off for electrons and 0.53 for holes (root mean square), with the largest misses on wide gaps. Their differences between two substrates under one metal beat predicting none, though for electrons only narrowly without the gaps of over 5 eV, but those between two metals on one substrate didn't: they were 0.44 eV off against 0.38, though 70% of those measured at 0.2 eV or more had the right sign. The works were compared with those of 62 pairs, mostly from liquid drops on ceramics or glass and then raised by 28% (the median by which the solid metals' calculated surface energies exceed their liquids' measured surface tensions), and were 0.76 J/m² too high on average, most of all on nitrides, SiC and diamond, and their differences were worse than predicting none (1.04 against 0.54 J/m²). The dipole is unchecked. Where two metals' barriers were calculated to differ by 0.65 eV or more, the measured difference was typically a third of that, so a ranking of metals is the calculation's, and may not hold in real contacts. The 25 electron barriers that were calculated at 0.6 eV or less, with 1.5 eV or more for holes, were 0.5 eV too low on average. About a fifth of the library was added after this comparison: most of its magnets, ordered alloys and semimetals, every crystal of over 24 atoms, and those with Pr, Nd or a noble gas. Eleven electron barriers with those metals, seven of them Cr's, were then 0.77 eV off, or 0.43 without Cr on BN, which was 2.2 eV too low. Three more were stopped unfinished.", "properties": {"electron barrier": {"bar": "missed, with an error in a change of substrate of 0.63 eV, against a bar of 0.40 and 1.31 for predicting no change", "least_change_taken_as_resolved": "0.65 eV"}, "hole barrier": {"bar": "missed, with an error in a change of substrate of 0.80 eV, against a bar of 0.40 and 1.71 for predicting no change", "least_change_taken_as_resolved": "0.8 eV"}}, "failed": {"a barrier's change between two metals on one substrate": "an error of 0.44 eV, against a bar of 0.40 and 0.38 for predicting no change", "work of separation": "an error in a change of 1.04 J/m², against a bar of 0.45 and 0.54 for predicting no change"}}, "known_limit": "Against measurements of liquid metals on crystals with a gap, this method's works of separation did worse than predicting no change. They are those of ideal, clean faces, and can be many times the measured ones, above all on diamond, SiC and nitrides. Our DFT code often warns that a k-mesh, which is shifted off Γ, lacks the crystal's symmetry. For 107 bulk crystals with that warning, the HSE06 gaps were within 0.1 eV of VASP's. Its effect on the slabs is untested.", "warnings": ["Nothing tests how far the two crystals would react in time, or whether this interface could be grown. Other faces, endings or oxygen contents can give very different values."], "substrate": {"formula": "CuRhO2", "space_group": "R-3m", "lattice_lengths_A": [3.072, 3.072, 17.074], "face": "(01-12)", "cells_in_the_ending": 1, "outer_planes_before_relaxing": "O, CuRh at 0.5 Å, O at 1.1 Å, O at 2.5 Å", "on_the_relaxed_bare_face": "each element's outermost atom lies at a depth of 0.0 Å for O, 0.5 Å for Rh and 0.6 Å for Cu", "hse06_gap_eV": 2.29, "r2scan_rvv10_gap_without_spin_orbit_coupling_eV": 1.0, "spin_orbit_coupling_included": true, "bare_ionisation_energy_eV": 5.81, "bare_electron_affinity_eV": 3.52}, "film": {"formula": "TiO", "space_group": "C2/m", "lattice_lengths_A": [9.291, 4.128, 5.825], "face": "(20-1)", "cells_in_the_ending": 1, "outer_planes_before_relaxing": "Ti₃O₂, TiO₃ at 2.1 Å, Ti at 2.3 Å", "on_the_relaxed_bare_face": "each element's outermost atom lies at a depth of 0.0 Å for O and 0.3 Å for Ti", "note": "The lattice lengths are the unstrained crystal's, and the bare levels the strained film's.", "bare_work_function_eV": 2.74}, "fit": "2 cells of TiO(20-1) on 3 of CuRhO₂(01-12), with [112] along [20-2-1], in 54.9 Å² and 168 atoms; the film is strained by +4.7% and +1.3% in the plane and −1.7% along its normal", "values": {"electron_barrier_eV": 1.2, "hole_barrier_eV": 1.09, "work_of_separation_J_per_m2": 3.38, "shortest_distance_across_A": 1.92, "interface_dipole_eV": -1.99}, "standard_errors": {}, "definitions": {"electron_barrier_eV": "The substrate's conduction edge less the Fermi level.", "hole_barrier_eV": "The Fermi level less the substrate's valence edge.", "work_of_separation_J_per_m2": "The energy to part the interface into two relaxed slabs, with the film still strained.", "shortest_distance_across_A": "The shortest distance between an atom of the substrate and one of the film.", "interface_dipole_eV": "How far joining raises the film's levels against the substrate's, from where a common vacuum level puts them."}, "search": ["the learned potential PET-MAD, with D3's dispersion, relaxed 32 placings of 2 pairs of endings, and has a work of separation of 3.62 J/m² for this one", "CuRhO₂ ends, before relaxing and in one cell of its face, in O, CuRh at 0.5 Å, O at 1.1 Å, O at 2.5 Å", "TiO ends, before relaxing and in one cell of its face, in Ti₃O₂, TiO₃ at 2.1 Å, Ti at 2.3 Å"], "other_endings": ["in the same DFT with TiO ending in TiO₃, Ti at 0.3 Å, Ti₃O₂ at 2.2 Å, which ranks 0.90 J/m² behind: electron barrier 1.28 eV, hole barrier 1.01 eV, dipole −2.17 eV and work of separation 2.43 J/m², with a bare work function of 2.64 eV for TiO and Ti–O nearest across (its joined cell's furthest atom, of Ti, moved 0.84 Å)"], "bonding": "shortest distance across 1.92 Å (Ti–O, the film's atom first); contacts within 1.17 times their covalent radii and 0.7 Å of both atoms' shortest: Ti–O 10.9 per nm² at 1.92–1.98 Å, O–Rh 3.6 per nm² at 2.12–2.19 Å", "structure": {"cell_A": [[3.072, 5.961, 0.0], [-6.144, 5.961, 0.0], [0.0, 0.0, 48.0]], "symbols": "O Cu Rh O O Cu Rh O O Cu Rh O O Cu Rh O O Cu Rh O O Cu Rh O O Cu Rh O O Cu Rh O O Cu Rh O O Cu Rh O O Cu Rh O O Cu Rh O O Cu Rh O O Cu Rh O O Cu Rh O O Cu Rh O O Cu Rh O O Cu Rh O O Cu Rh O O Cu Rh O O Cu Rh O O Cu Rh O O Cu Rh O O Cu Rh O O Cu Rh O O Cu Rh O O Cu Rh O Ti O O O Ti O Ti Ti Ti O Ti O O O Ti O Ti Ti Ti O Ti O O O Ti O Ti Ti Ti O Ti O O O Ti O Ti Ti Ti O Ti O O O Ti O Ti Ti Ti O Ti O O O Ti O Ti Ti Ti O", "substrate_atoms": 108, "positions_from_the_learned_potential_A": [[-3.08, 7.3, 7.38], [-3.08, 11.59, 8.04], [-1.54, 8.48, 7.85], [-3.08, 9.79, 8.37], [-1.54, 8.12, 9.82], [-1.53, 6.34, 10.28], [-3.07, 9.35, 10.37], [-4.61, 4.62, 10.92], [-3.07, 8.92, 12.38], [-3.07, 7.17, 12.92], [-1.54, 10.15, 12.92], [-3.07, 11.39, 13.47], [-1.54, 9.71, 14.92], [-1.54, 7.97, 15.46], [-3.07, 10.95, 15.46], [-1.54, 6.22, 16.01], [-3.07, 10.5, 17.46], [-3.07, 8.76, 18.0], [-4.61, 5.78, 18.0], [-3.07, 7.01, 18.55], [-4.61, 5.33, 20.0], [-1.54, 9.55, 20.54], [-3.07, 6.57, 20.54], [-1.54, 7.8, 21.09], [-0.0, 6.12, 22.54], [-3.07, 10.34, 23.08], [-1.54, 7.36, 23.08], [-3.07, 8.59, 23.63], [-1.53, 6.83, 25.04], [-4.62, 5.04, 25.69], [-3.07, 8.0, 25.72], [-1.54, 9.22, 26.36], [0.02, 7.89, 28.59], [-3.07, 6.25, 27.46], [-1.54, 9.24, 28.61], [-3.08, 10.58, 28.53], [-0.0, 1.34, 7.38], [-0.0, 5.63, 8.04], [-4.61, 8.48, 7.85], [-0.0, 3.83, 8.37], [-4.61, 8.12, 9.82], [-4.61, 6.34, 10.28], [-0.0, 3.39, 10.37], [1.54, 4.62, 10.92], [0.0, 2.96, 12.38], [0.0, 1.21, 12.92], [1.54, 4.19, 12.92], [0.0, 5.43, 13.47], [1.54, 3.75, 14.92], [-4.61, 7.97, 15.46], [0.0, 4.98, 15.46], [-4.61, 6.22, 16.01], [0.0, 4.54, 17.46], [0.0, 2.8, 18.0], [1.54, 5.78, 18.0], [0.0, 1.05, 18.55], [1.54, 5.33, 20.0], [1.54, 3.59, 20.54], [0.0, 0.61, 20.54], [-4.61, 7.8, 21.09], [-3.07, 6.12, 22.54], [0.0, 4.38, 23.08], [-4.61, 7.36, 23.08], [0.0, 2.63, 23.63], [-4.61, 6.81, 25.04], [1.54, 5.06, 25.69], [-0.0, 2.02, 25.72], [1.54, 3.26, 26.36], [-3.06, 7.87, 28.57], [-0.03, 0.28, 27.48], [1.54, 3.26, 28.38], [0.02, 4.63, 28.52], [-0.0, 7.3, 7.38], [-3.08, 5.63, 8.04], [-1.54, 2.52, 7.85], [-3.08, 3.83, 8.37], [-1.54, 2.16, 9.82], [1.54, 6.34, 10.28], [-3.07, 3.39, 10.37], [-1.54, 4.62, 10.92], [0.0, 8.92, 12.38], [0.0, 7.17, 12.92], [-1.54, 4.19, 12.92], [-3.07, 5.43, 13.47], [-1.54, 3.75, 14.92], [-1.54, 2.0, 15.46], [-3.07, 4.98, 15.46], [1.54, 6.22, 16.01], [-3.07, 4.54, 17.46], [0.0, 8.76, 18.0], [-1.54, 5.78, 18.0], [0.0, 7.01, 18.55], [-1.54, 5.33, 20.0], [-1.54, 3.59, 20.54], [0.0, 6.57, 20.54], [-1.54, 1.84, 21.09], [-0.0, 0.16, 22.54], [-3.07, 4.38, 23.08], [1.54, 7.36, 23.08], [0.0, 8.59, 23.63], [1.54, 6.82, 25.03], [-1.53, 5.07, 25.7], [-0.0, 8.0, 25.73], [-1.54, 3.27, 26.37], [-0.03, 1.91, 28.57], [0.05, 6.26, 27.49], [-1.54, 3.3, 28.38], [-3.09, 4.63, 28.53], [-1.35, 9.26, 40.53], [-2.91, 7.83, 40.61], [-3.08, 4.69, 40.62], [-3.19, 10.58, 40.62], [-1.65, 6.12, 40.44], [-1.54, 9.23, 38.59], [-3.03, 4.75, 38.59], [-3.11, 7.66, 38.59], [-3.08, 10.71, 38.57], [-4.61, 6.19, 38.5], [-1.49, 6.27, 36.7], [-3.02, 4.77, 36.55], [-3.07, 10.7, 36.54], [-3.12, 7.67, 36.55], [-4.65, 6.17, 36.4], [-1.53, 6.25, 34.61], [-3.06, 10.7, 34.56], [-3.08, 4.74, 34.53], [-3.09, 7.71, 34.52], [-1.54, 9.17, 34.48], [-4.56, 6.26, 32.65], [-3.02, 10.73, 32.52], [-3.08, 7.71, 32.53], [-3.12, 4.69, 32.52], [-1.58, 9.15, 32.39], [-4.6, 6.23, 30.51], [-2.98, 7.68, 30.5], [-3.07, 10.65, 30.47], [-3.14, 4.76, 30.46], [-1.56, 6.19, 30.45], [1.72, 6.28, 40.53], [0.17, 4.85, 40.61], [-0.01, 1.71, 40.62], [-0.12, 7.6, 40.62], [1.42, 3.14, 40.44], [1.53, 6.25, 38.59], [0.04, 1.77, 38.59], [-0.04, 4.68, 38.59], [-0.01, 7.73, 38.57], [-1.54, 3.21, 38.5], [1.58, 3.29, 36.7], [0.05, 1.79, 36.55], [-0.0, 7.72, 36.54], [-0.05, 4.69, 36.55], [-1.58, 3.19, 36.4], [1.55, 3.26, 34.61], [0.02, 7.71, 34.56], [-0.0, 1.75, 34.54], [-0.01, 4.73, 34.52], [1.53, 6.2, 34.48], [-1.5, 3.31, 32.67], [0.06, 7.77, 32.52], [-0.01, 4.73, 32.53], [-0.04, 1.73, 32.52], [1.49, 6.17, 32.37], [-1.55, 3.24, 30.56], [-0.02, 4.8, 30.51], [-0.13, 7.63, 30.48], [0.03, 1.68, 30.5], [1.54, 3.25, 30.49]], "relaxed_positions_A": [[-3.08, 7.3, 7.38], [-3.08, 11.59, 8.04], [-1.54, 8.48, 7.85], [-3.08, 9.79, 8.37], [-1.54, 8.12, 9.82], [-1.53, 6.34, 10.28], [-3.07, 9.35, 10.37], [-4.61, 4.62, 10.92], [-3.07, 8.92, 12.38], [-3.07, 7.17, 12.92], [-1.54, 10.15, 12.92], [-3.07, 11.39, 13.47], [-1.54, 9.71, 14.92], [-1.54, 7.97, 15.46], [-3.07, 10.95, 15.46], [-1.54, 6.22, 16.01], [-3.07, 10.5, 17.46], [-3.07, 8.76, 18.0], [-4.61, 5.78, 18.0], [-3.07, 7.01, 18.55], [-4.61, 5.33, 20.0], [-1.54, 9.55, 20.54], [-3.07, 6.57, 20.54], [-1.54, 7.8, 21.09], [0.0, 6.12, 22.54], [-3.07, 10.34, 23.08], [-1.54, 7.36, 23.08], [-3.07, 8.59, 23.63], [-1.53, 6.8, 25.03], [-4.62, 5.01, 25.62], [-3.07, 7.99, 25.71], [-1.54, 9.22, 26.29], [0.02, 7.89, 28.61], [-3.13, 6.24, 27.43], [-1.54, 9.24, 28.61], [-3.07, 10.61, 28.55], [-0.0, 1.34, 7.38], [-0.0, 5.63, 8.04], [-4.61, 8.48, 7.85], [-0.0, 3.83, 8.37], [-4.61, 8.12, 9.82], [-4.61, 6.34, 10.28], [-0.0, 3.39, 10.37], [1.54, 4.62, 10.92], [0.0, 2.96, 12.38], [0.0, 1.21, 12.92], [1.54, 4.19, 12.92], [0.0, 5.43, 13.47], [1.54, 3.75, 14.92], [-4.61, 7.97, 15.46], [0.0, 4.98, 15.46], [-4.61, 6.22, 16.01], [0.0, 4.54, 17.46], [0.0, 2.8, 18.0], [1.54, 5.78, 18.0], [0.0, 1.05, 18.55], [1.54, 5.33, 20.0], [1.54, 3.59, 20.54], [0.0, 0.61, 20.54], [-4.61, 7.8, 21.09], [-3.07, 6.12, 22.54], [0.0, 4.38, 23.08], [-4.61, 7.36, 23.08], [0.0, 2.63, 23.63], [-4.62, 6.79, 25.02], [1.54, 5.03, 25.67], [0.0, 2.0, 25.74], [1.53, 3.26, 26.37], [-3.07, 7.87, 28.56], [0.01, 0.27, 27.46], [1.54, 3.29, 28.39], [0.02, 4.67, 28.52], [-0.0, 7.3, 7.38], [-3.08, 5.63, 8.04], [-1.54, 2.52, 7.85], [-3.08, 3.83, 8.37], [-1.54, 2.16, 9.82], [1.54, 6.34, 10.28], [-3.07, 3.39, 10.37], [-1.54, 4.62, 10.92], [0.0, 8.92, 12.38], [0.0, 7.17, 12.92], [-1.54, 4.19, 12.92], [-3.07, 5.43, 13.47], [-1.54, 3.75, 14.92], [-1.54, 2.0, 15.46], [-3.07, 4.98, 15.46], [1.54, 6.22, 16.01], [-3.07, 4.54, 17.46], [0.0, 8.76, 18.0], [-1.54, 5.78, 18.0], [0.0, 7.01, 18.55], [-1.54, 5.33, 20.0], [-1.54, 3.59, 20.54], [0.0, 6.57, 20.54], [-1.54, 1.84, 21.09], [0.0, 0.16, 22.54], [-3.07, 4.38, 23.08], [1.54, 7.36, 23.08], [0.0, 8.59, 23.63], [1.54, 6.79, 25.02], [-1.52, 5.04, 25.68], [-0.0, 7.99, 25.72], [-1.53, 3.26, 26.38], [-0.03, 1.92, 28.59], [0.04, 6.27, 27.46], [-1.54, 3.31, 28.4], [-3.11, 4.65, 28.53], [-1.31, 9.31, 40.54], [-2.87, 7.89, 40.62], [-3.04, 4.75, 40.63], [-3.15, 10.64, 40.62], [-1.62, 6.17, 40.45], [-1.51, 9.28, 38.6], [-2.99, 4.81, 38.6], [-3.07, 7.72, 38.6], [-3.04, 10.76, 38.58], [-4.58, 6.24, 38.51], [-1.45, 6.33, 36.71], [-2.98, 4.82, 36.55], [-3.04, 10.75, 36.55], [-3.08, 7.72, 36.56], [-4.61, 6.22, 36.41], [-1.5, 6.29, 34.61], [-3.02, 10.74, 34.58], [-3.04, 4.78, 34.54], [-3.07, 7.73, 34.54], [-1.53, 9.22, 34.5], [-4.54, 6.31, 32.68], [-2.99, 10.77, 32.55], [-3.09, 7.72, 32.54], [-3.15, 4.67, 32.53], [-1.62, 9.11, 32.4], [-4.61, 6.21, 30.55], [-3.01, 7.69, 30.49], [-3.05, 10.6, 30.51], [-3.17, 4.71, 30.47], [-1.58, 6.19, 30.47], [1.76, 6.33, 40.54], [0.21, 4.91, 40.62], [0.03, 1.76, 40.63], [-0.08, 7.66, 40.62], [1.46, 3.19, 40.45], [1.57, 6.3, 38.6], [0.08, 1.83, 38.6], [-0.0, 4.74, 38.6], [0.03, 7.78, 38.58], [-1.5, 3.26, 38.51], [1.62, 3.35, 36.71], [0.09, 1.84, 36.55], [0.04, 7.77, 36.55], [-0.01, 4.74, 36.56], [-1.54, 3.24, 36.41], [1.58, 3.3, 34.61], [0.05, 7.77, 34.58], [0.03, 1.79, 34.54], [0.01, 4.76, 34.53], [1.55, 6.23, 34.47], [-1.47, 3.35, 32.7], [0.1, 7.8, 32.54], [-0.0, 4.74, 32.52], [-0.08, 1.69, 32.52], [1.46, 6.14, 32.35], [-1.57, 3.24, 30.58], [-0.0, 4.79, 30.49], [-0.2, 7.63, 30.52], [-0.03, 1.63, 30.5], [1.53, 3.22, 30.51]], "largest_force_eV_per_A": 0.047}, "run_times": ["structure search with the learned potential PET-MAD and D3 (168 atoms): 255 s on 16 vCPUs (Intel Xeon).", "r²SCAN+rVV10 potentials and edges of a bulk crystal in our DFT code (4 atoms): 7 s on 16 vCPUs (AMD EPYC).", "HSE06 band edges of a bulk crystal in our DFT code (4 atoms): 7 s on 16 vCPUs (AMD EPYC).", "r²SCAN+rVV10 relaxation of a slab in our DFT code, 5 runs (60 to 168 atoms): 49 to 594 s each on 16 vCPUs (AMD EPYC, Intel Xeon).", "r²SCAN+rVV10 single point of a slab in our DFT code, 2 runs (168 atoms): 269 to 674 s each on 60 vCPUs (AMD EPYC, Intel Xeon).", "r²SCAN+rVV10 single point of a slab in our DFT code, 3 runs (60 to 108 atoms): 56 to 108 s each on 16 vCPUs (AMD EPYC, Intel Xeon)."]}